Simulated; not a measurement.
{"series": "Reactions of SiCl(CH3)3 in the gas: abstraction at C–H", "what_changes": "the other molecule", "about": "These values are gathered from the members' own records, and the series may have further members that aren't given here. A pair of members is compared in the methods that have both. The methods disagree on it if two put it in opposite orders, each by more than any stated margin, and it's otherwise too close to tell if one is within that margin. Signs are counted likewise. A percentage is null where the mean size is within the margin. Agreement between methods doesn't show that they're right.", "quantities": [{"quantity": "the reaction's enthalpy at 298 K, in kJ/mol", "methods_and_checks": ["Single points in def2-TZVPD in PySCF, on ωB97X-D3(BJ) structures (or in a few cases ωB97X-V's) that the learned potential OrbMol-v2 proposed, with harmonic thermal terms. Each is one reaction of free molecules in the gas, which was listed by rule, and the pair may react faster in another way. Against measurements on small molecules, ωB97M-V missed three of our five marks. Its reaction enthalpies are off by 7 kJ/mol on average (8%) in 27 cases with no transition metal, which passed, and by 20 (24%) in 14 with one, which missed. Its 16 rates of abstraction are off threefold on average, which passed. Its 12 other rates are off twentyfold, and their changes between like cases by 106%, which missed. The worst are its only two of transition metals: Ti(NMe2)4 with NH3 is ten million times too slow, for no known reason, and Fe(CO)4 with H2, which changes spin, 20,000 times too fast. Its 20 activation energies are off by 7 kJ/mol (42%), which missed. In that order CCSD(T), which lacks that Ti case, is off by 6%, 16%, elevenfold, eightfold and 21%. Four more cases have no calculated rate. Nearly all the rates are of silanes and germanes, and none is of Mo, W, Ru, Rh or Ir, nor of an exchange between centres, a silylation, an addition to an oxo or a transfer of O."], "members": [{"member": "SiCl(CH3)3 + Br → SiCl(CH2)(CH3)2 + HBr", "note": "Its own record has doubts.", "ωB97M-V": 68.1, "PW6B95-D3(BJ)": 62.0, "PBE0-D3(BJ)": 55.8, "r²SCAN-D4": 42.7}, {"member": "SiCl(CH3)3 + CF3 → SiCl(CH2)(CH3)2 + CHF3", "ωB97M-V": -18.8, "PW6B95-D3(BJ)": -12.0, "PBE0-D3(BJ)": -11.7, "r²SCAN-D4": -12.8}, {"member": "SiCl(CH3)3 + CH3 → SiCl(CH2)(CH3)2 + CH4", "ωB97M-V": -12.4, "PW6B95-D3(BJ)": -15.6, "PBE0-D3(BJ)": -12.9, "r²SCAN-D4": -12.2}, {"member": "SiCl(CH3)3 + Cl → SiCl(CH2)(CH3)2 + HCl", "ωB97M-V": -4.9, "PW6B95-D3(BJ)": -5.2, "PBE0-D3(BJ)": -9.5, "r²SCAN-D4": -20.4}, {"member": "SiCl(CH3)3 + F → SiCl(CH2)(CH3)2 + HF", "ωB97M-V": -134.3, "PW6B95-D3(BJ)": -134.9, "PBE0-D3(BJ)": -135.5, "r²SCAN-D4": -147.6}, {"member": "SiCl(CH3)3 + H → SiCl(CH2)(CH3)2 + H2", "ωB97M-V": -4.8, "PW6B95-D3(BJ)": -7.4, "PBE0-D3(BJ)": -1.8, "r²SCAN-D4": -21.1}, {"member": "SiCl(CH3)3 + NH2 → SiCl(CH2)(CH3)2 + NH3", "ωB97M-V": -20.8, "PW6B95-D3(BJ)": -20.7, "PBE0-D3(BJ)": -21.4, "r²SCAN-D4": -22.4}, {"member": "SiCl(CH3)3 + O → SiCl(CH2)(CH3)2 + OH (O as a triplet)", "ωB97M-V": -3.4, "PW6B95-D3(BJ)": -2.4, "PBE0-D3(BJ)": -9.4, "r²SCAN-D4": -27.2}, {"member": "SiCl(CH3)3 + OH → SiCl(CH2)(CH3)2 + H2O", "ωB97M-V": -63.3, "PW6B95-D3(BJ)": -62.8, "PBE0-D3(BJ)": -64.7, "r²SCAN-D4": -70.7}], "agreement": {"margin": 4.0, "all methods": {"on_each_member's_sign": {"agree": 7, "disagree": 0, "too_close_to_tell": 2}, "on_each_pair's_order": {"agree": 22, "disagree": 8, "too_close_to_tell": 6}}, "PW6B95-D3(BJ) against ωB97M-V": {"on_each_member's_sign": {"agree": 8, "disagree": 0, "too_close_to_tell": 1}, "on_each_pair's_order": {"agree": 31, "disagree": 0, "too_close_to_tell": 5}, "mean_difference": -0.489, "mean_absolute_difference_as_percent_of_the_mean_size": 6.4, "mean_absolute_difference_in_changes_between_members_as_percent_of_their_mean_size": 6.9}, "PBE0-D3(BJ) against ωB97M-V": {"on_each_member's_sign": {"agree": 7, "disagree": 0, "too_close_to_tell": 2}, "on_each_pair's_order": {"agree": 27, "disagree": 0, "too_close_to_tell": 9}, "mean_difference": -1.83, "mean_absolute_difference_as_percent_of_the_mean_size": 11.1, "mean_absolute_difference_in_changes_between_members_as_percent_of_their_mean_size": 11.0}, "r²SCAN-D4 against ωB97M-V": {"on_each_member's_sign": {"agree": 8, "disagree": 0, "too_close_to_tell": 1}, "on_each_pair's_order": {"agree": 22, "disagree": 7, "too_close_to_tell": 7}, "mean_difference": -10.8, "mean_absolute_difference_as_percent_of_the_mean_size": 33.1, "mean_absolute_difference_in_changes_between_members_as_percent_of_their_mean_size": 22.7}}}, {"quantity": "the enthalpy of the fastest path's highest saddle over the free reactants at 298 K, in kJ/mol", "methods_and_checks": ["Single points in def2-TZVPD in PySCF, on ωB97X-D3(BJ) structures (or in a few cases ωB97X-V's) that the learned potential OrbMol-v2 proposed, with harmonic thermal terms. Each is one reaction of free molecules in the gas, which was listed by rule, and the pair may react faster in another way. Against measurements on small molecules, ωB97M-V missed three of our five marks. Its reaction enthalpies are off by 7 kJ/mol on average (8%) in 27 cases with no transition metal, which passed, and by 20 (24%) in 14 with one, which missed. Its 16 rates of abstraction are off threefold on average, which passed. Its 12 other rates are off twentyfold, and their changes between like cases by 106%, which missed. The worst are its only two of transition metals: Ti(NMe2)4 with NH3 is ten million times too slow, for no known reason, and Fe(CO)4 with H2, which changes spin, 20,000 times too fast. Its 20 activation energies are off by 7 kJ/mol (42%), which missed. In that order CCSD(T), which lacks that Ti case, is off by 6%, 16%, elevenfold, eightfold and 21%. Four more cases have no calculated rate. Nearly all the rates are of silanes and germanes, and none is of Mo, W, Ru, Rh or Ir, nor of an exchange between centres, a silylation, an addition to an oxo or a transfer of O."], "members": [{"member": "SiCl(CH3)3 + Br → SiCl(CH2)(CH3)2 + HBr", "note": "Its own record has doubts.", "ωB97M-V": 59.1, "PW6B95-D3(BJ)": 48.9, "PBE0-D3(BJ)": 38.1, "r²SCAN-D4": 25.3}, {"member": "SiCl(CH3)3 + CF3 → SiCl(CH2)(CH3)2 + CHF3", "ωB97M-V": 35.3, "PW6B95-D3(BJ)": 33.6, "PBE0-D3(BJ)": 27.5, "r²SCAN-D4": 22.5}, {"member": "SiCl(CH3)3 + CH3 → SiCl(CH2)(CH3)2 + CH4", "ωB97M-V": 50.9, "PW6B95-D3(BJ)": 40.8, "PBE0-D3(BJ)": 36.1, "r²SCAN-D4": 36.8}, {"member": "SiCl(CH3)3 + Cl → SiCl(CH2)(CH3)2 + HCl", "ωB97M-V": -8.4, "PW6B95-D3(BJ)": -18.9, "PBE0-D3(BJ)": -28.9, "r²SCAN-D4": -41.4}, {"member": "SiCl(CH3)3 + H → SiCl(CH2)(CH3)2 + H2", "ωB97M-V": 38.5, "PW6B95-D3(BJ)": 29.8, "PBE0-D3(BJ)": 26.1, "r²SCAN-D4": 9.9}, {"member": "SiCl(CH3)3 + NH2 → SiCl(CH2)(CH3)2 + NH3", "ωB97M-V": 33.3, "PW6B95-D3(BJ)": 24.5, "PBE0-D3(BJ)": 17.2, "r²SCAN-D4": 11.4}, {"member": "SiCl(CH3)3 + O → SiCl(CH2)(CH3)2 + OH (O as a triplet)", "ωB97M-V": 19.6, "PW6B95-D3(BJ)": 10.5, "PBE0-D3(BJ)": 1.8, "r²SCAN-D4": -19.7}, {"member": "SiCl(CH3)3 + OH → SiCl(CH2)(CH3)2 + H2O", "ωB97M-V": 0.1, "PW6B95-D3(BJ)": -9.3, "PBE0-D3(BJ)": -14.3, "r²SCAN-D4": -25.7}], "agreement": {"margin": 4.0, "all methods": {"on_each_member's_sign": {"agree": 6, "disagree": 1, "too_close_to_tell": 1}, "on_each_pair's_order": {"agree": 23, "disagree": 1, "too_close_to_tell": 4}}, "PW6B95-D3(BJ) against ωB97M-V": {"on_each_member's_sign": {"agree": 7, "disagree": 0, "too_close_to_tell": 1}, "on_each_pair's_order": {"agree": 26, "disagree": 0, "too_close_to_tell": 2}, "mean_difference": -8.56, "mean_absolute_difference_as_percent_of_the_mean_size": 27.9, "mean_absolute_difference_in_changes_between_members_as_percent_of_their_mean_size": 9.3}, "PBE0-D3(BJ) against ωB97M-V": {"on_each_member's_sign": {"agree": 6, "disagree": 0, "too_close_to_tell": 2}, "on_each_pair's_order": {"agree": 25, "disagree": 0, "too_close_to_tell": 3}, "mean_difference": -15.6, "mean_absolute_difference_as_percent_of_the_mean_size": 50.9, "mean_absolute_difference_in_changes_between_members_as_percent_of_their_mean_size": 18.4}, "r²SCAN-D4 against ωB97M-V": {"on_each_member's_sign": {"agree": 6, "disagree": 1, "too_close_to_tell": 1}, "on_each_pair's_order": {"agree": 23, "disagree": 1, "too_close_to_tell": 4}, "mean_difference": -26.2, "mean_absolute_difference_as_percent_of_the_mean_size": 85.4, "mean_absolute_difference_in_changes_between_members_as_percent_of_their_mean_size": 40.8}}}]}